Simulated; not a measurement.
{"formula": "MgNb2S4", "space_group": "Pnnm", "property": "infrared spectrum", "method": {"name": "r²SCAN, from the harmonic vibrations at Γ and the Born charges", "program": "dft", "known_error": "In our tests of r²SCAN on 200 measured infrared and Raman lines of 41 crystals, half of the frequencies were within 1.6% and nine in ten within 7%, soft ones worst, but no intensity was compared with a measurement."}, "notes": ["By symmetry, the optical modes are 6Ag + 6B1g + 3B2g + 3B3g, seen in Raman spectra alone; 3B1u + 7B2u + 7B3u, seen in infrared spectra alone; and 4Au, seen in neither.", "Only a few kinds of bond are examined in naming a mode's motion, so it may also stretch others.", "The lines are at their harmonic, transverse frequencies. Stability away from Γ wasn't calculated. Intensities are areas, averaged over directions and for a mole of the formula as it's written. A relative one has the largest as 100, and is null where symmetry forbids the line. Brackets give the direction of the field that is absorbed. Only the main shares of the kinetic energy are given."], "structure": {"cell": {"a": 5.802, "b": 12.895, "c": 3.386}, "sites": [["Mg", "2a", 0, 0, 0], ["Nb", "4g", 0.0077, 0.2519, 0], ["S", "4g", 0.3273, 0.8714, 0], ["S", "4g", 0.3261, 0.6275, 0]], "relaxed_in": "r²SCAN", "starting_structure": "a guess, made by putting other elements into another crystal's structure, and relaxing or resizing it with learned potentials"}, "values": {"infrared_active_lines": 17, "strongest_line_cm-1": 273, "its_intensity_km_per_mol": 329, "total_intensity_km_per_mol": 1152, "highest_polar_longitudinal_frequency_cm-1": 437, "lines": [{"frequency_cm-1": 60, "symmetry": "B2g", "relative_intensity": null, "raman_active": true, "kinetic_energy": "Nb 64%, S 36%"}, {"frequency_cm-1": 63, "symmetry": "Ag", "relative_intensity": null, "raman_active": true, "kinetic_energy": "Nb 63%, S 37%"}, {"frequency_cm-1": 101, "symmetry": "B1g", "relative_intensity": null, "raman_active": true, "kinetic_energy": "Nb 63%, S 37%"}, {"frequency_cm-1": 136, "symmetry": "Au", "relative_intensity": null, "raman_active": false, "kinetic_energy": "Nb 35%, Mg 35%, S 30%"}, {"frequency_cm-1": 153, "symmetry": "B3g", "relative_intensity": null, "raman_active": true, "kinetic_energy": "Nb 62%, S 38%"}, {"frequency_cm-1": 167, "symmetry": "B2u (∥ b)", "relative_intensity": 1, "raman_active": false, "kinetic_energy": "Mg 53%, Nb 30%, S 17%"}, {"frequency_cm-1": 177, "symmetry": "B3u (∥ a)", "relative_intensity": 2, "raman_active": false, "kinetic_energy": "Nb 56%, S 30%"}, {"frequency_cm-1": 177, "symmetry": "Ag", "relative_intensity": null, "raman_active": true, "kinetic_energy": "Nb 65%, S 35%"}, {"frequency_cm-1": 180, "symmetry": "B1u (∥ c)", "relative_intensity": 38, "raman_active": false, "kinetic_energy": "Mg 82%", "motion": "stretches Mg–S"}, {"frequency_cm-1": 185, "symmetry": "Au", "relative_intensity": null, "raman_active": false, "kinetic_energy": "Mg 47%, Nb 30%, S 23%"}, {"frequency_cm-1": 205, "symmetry": "B1g", "relative_intensity": null, "raman_active": true, "kinetic_energy": "Nb 72%, S 28%"}, {"frequency_cm-1": 215, "symmetry": "B2u (∥ b)", "relative_intensity": 2, "raman_active": false, "kinetic_energy": "S 44%, Nb 35%, Mg 21%"}, {"frequency_cm-1": 216, "symmetry": "B3u (∥ a)", "relative_intensity": 27, "raman_active": false, "kinetic_energy": "Mg 65%, Nb 21%", "motion": "stretches Mg–S"}, {"frequency_cm-1": 272, "symmetry": "B3g", "relative_intensity": null, "raman_active": true, "kinetic_energy": "S 100%"}, {"frequency_cm-1": 273, "symmetry": "B2u (∥ b)", "relative_intensity": 100, "raman_active": false, "kinetic_energy": "Mg 60%, S 32%", "motion": "stretches Mg–S"}, {"frequency_cm-1": 273, "symmetry": "B1g", "relative_intensity": null, "raman_active": true, "kinetic_energy": "S 88%"}, {"frequency_cm-1": 276, "symmetry": "B3u (∥ a)", "relative_intensity": 7, "raman_active": false, "kinetic_energy": "S 55%, Mg 39%"}, {"frequency_cm-1": 282, "symmetry": "Au", "relative_intensity": null, "raman_active": false, "kinetic_energy": "S 82%, Mg 15%", "motion": "stretches Mg–S and Nb–S"}, {"frequency_cm-1": 289, "symmetry": "Ag", "relative_intensity": null, "raman_active": true, "kinetic_energy": "S 86%", "motion": "stretches Nb–S"}, {"frequency_cm-1": 292, "symmetry": "B2g", "relative_intensity": null, "raman_active": true, "kinetic_energy": "S 100%"}, {"frequency_cm-1": 294, "symmetry": "B2u (∥ b)", "relative_intensity": 0, "raman_active": false, "kinetic_energy": "S 58%, Mg 23%, Nb 19%"}, {"frequency_cm-1": 308, "symmetry": "B1u (∥ c)", "relative_intensity": 11, "raman_active": false, "kinetic_energy": "S 92%"}, {"frequency_cm-1": 314, "symmetry": "B3u (∥ a)", "relative_intensity": 1, "raman_active": false, "kinetic_energy": "S 63%, Mg 31%"}, {"frequency_cm-1": 334, "symmetry": "B3u (∥ a)", "relative_intensity": 0, "raman_active": false, "kinetic_energy": "S 74%, Nb 25%", "motion": "stretches Nb–S"}, {"frequency_cm-1": 336, "symmetry": "Ag", "relative_intensity": null, "raman_active": true, "kinetic_energy": "S 80%, Nb 20%", "motion": "stretches Nb–S"}, {"frequency_cm-1": 337, "symmetry": "B3g", "relative_intensity": null, "raman_active": true, "kinetic_energy": "S 62%, Nb 38%", "motion": "stretches Nb–S"}, {"frequency_cm-1": 339, "symmetry": "B1g", "relative_intensity": null, "raman_active": true, "kinetic_energy": "S 95%", "motion": "stretches Nb–S"}, {"frequency_cm-1": 344, "symmetry": "Au", "relative_intensity": null, "raman_active": false, "kinetic_energy": "S 65%, Nb 33%", "motion": "stretches Nb–S"}, {"frequency_cm-1": 352, "symmetry": "B2g", "relative_intensity": null, "raman_active": true, "kinetic_energy": "S 64%, Nb 36%", "motion": "stretches Nb–S"}, {"frequency_cm-1": 352, "symmetry": "B1u (∥ c)", "relative_intensity": 12, "raman_active": false, "kinetic_energy": "S 62%, Nb 35%", "motion": "stretches Nb–S"}, {"frequency_cm-1": 354, "symmetry": "B2u (∥ b)", "relative_intensity": 65, "raman_active": false, "kinetic_energy": "S 63%, Mg 26%", "motion": "stretches Mg–S and Nb–S"}, {"frequency_cm-1": 359, "symmetry": "B1g", "relative_intensity": null, "raman_active": true, "kinetic_energy": "S 85%, Nb 15%", "motion": "stretches Nb–S"}, {"frequency_cm-1": 362, "symmetry": "Ag", "relative_intensity": null, "raman_active": true, "kinetic_energy": "S 68%, Nb 32%", "motion": "stretches Nb–S"}, {"frequency_cm-1": 368, "symmetry": "B3u (∥ a)", "relative_intensity": 22, "raman_active": false, "kinetic_energy": "S 66%, Nb 26%", "motion": "stretches Nb–S and Mg–S"}, {"frequency_cm-1": 370, "symmetry": "B2u (∥ b)", "relative_intensity": 4, "raman_active": false, "kinetic_energy": "S 79%, Nb 16%", "motion": "stretches Nb–S"}, {"frequency_cm-1": 398, "symmetry": "Ag", "relative_intensity": null, "raman_active": true, "kinetic_energy": "S 93%", "motion": "stretches Nb–S"}, {"frequency_cm-1": 416, "symmetry": "B2u (∥ b)", "relative_intensity": 56, "raman_active": false, "kinetic_energy": "S 69%, Nb 27%", "motion": "stretches Nb–S"}, {"frequency_cm-1": 423, "symmetry": "B1g", "relative_intensity": null, "raman_active": true, "kinetic_energy": "S 69%, Nb 31%", "motion": "stretches Nb–S"}, {"frequency_cm-1": 434, "symmetry": "B3u (∥ a)", "relative_intensity": 1, "raman_active": false, "kinetic_energy": "S 61%, Mg 35%", "motion": "stretches Mg–S"}]}, "ground_state": {"method": "r²SCAN", "program": "dft", "energy_above_hull_meV_per_atom": 0, "magnetic_order": "none"}, "notes_on_the_results": {"notes": ["The Born charges, as means over directions and each element's atoms, are 2.62 for Mg, 0.00 for Nb and −0.65 for S. A line's dipole needn't follow from the mean Born charges, since their principal values run from 1.96 to 3.87 for Mg and from −1.35 to −0.13 for S.", "The remaining notes are on the crystal's structure and ground state.", "At its size, the gap in r²SCAN is typically 20 to 40% too narrow, by our tests, and can be under half the real one."]}, "run_times": {"this_property": ["r²SCAN DFPT Γ-point phonons, permittivity and Born charges with their ground state (14 atoms, 100 k-points, further k-points of its own for the field's response): 72 s on 16 vCPUs (Intel Xeon)."]}}